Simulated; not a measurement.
{"material": "P6₃/mmc Ti(10-10) on P2₁2₁2₁ Rb₂S₅(001)", "family": "metals on semiconductors and insulators", "design": {"substrate": "Rb2S5", "film": "Ti", "fit": 1}, "method": "One abrupt interface between two stoichiometric slabs in vacuum, at 0 K, with the film strained to the substrate. Indices are on the axes of each space group's standard setting. Each crystal was relaxed beforehand in r²SCAN+rVV10 in VASP. The learned potential PET-MAD ranked its faces and endings, and with D3 chose the arrangement, and but for magnetic metals and some other magnets set the film's thinning and inner displacements and each slab's far face, which DFT holds as they are. r²SCAN+rVV10 in our DFT code (PAW, 480 eV, dipole correction) relaxed up to 6 Å on each side of the interface, and the same atoms of each slab alone, for up to three pairs of endings. The values are those of the pair with the highest work of separation less the cost of its two cuts, which is the potential's less what the bare slabs gain in DFT. Band edges are those of the unstrained bulk crystals in HSE06, plus any spin–orbit shift from r²SCAN in VASP, lined up by the atoms' potentials in each slab's middle, and followed to the interface along any field there.", "check_against_measurements": {"summary": "The barriers were compared with published measurements on 249 pairs, whatever face was measured and with a pair's two barriers related by its measured gap, and were 0.45 eV off for electrons and 0.53 for holes (root mean square), with the largest misses on wide gaps. Their differences between two substrates under one metal beat predicting none, though for electrons only narrowly without the gaps of over 5 eV, but those between two metals on one substrate didn't: they were 0.44 eV off against 0.38, though 70% of those measured at 0.2 eV or more had the right sign. The works were compared with those of 62 pairs, mostly from liquid drops on ceramics or glass and then raised by 28% (the median by which the solid metals' calculated surface energies exceed their liquids' measured surface tensions), and were 0.76 J/m² too high on average, most of all on nitrides, SiC and diamond, and their differences were worse than predicting none (1.04 against 0.54 J/m²). The dipole is unchecked. Where two metals' barriers were calculated to differ by 0.65 eV or more, the measured difference was typically a third of that, so a ranking of metals is the calculation's, and may not hold in real contacts. The 25 electron barriers that were calculated at 0.6 eV or less, with 1.5 eV or more for holes, were 0.5 eV too low on average. About a fifth of the library was added after this comparison: most of its magnets, ordered alloys and semimetals, every crystal of over 24 atoms, and those with Pr, Nd or a noble gas. Eleven electron barriers with those metals, seven of them Cr's, were then 0.77 eV off, or 0.43 without Cr on BN, which was 2.2 eV too low. Three more were stopped unfinished.", "properties": {"electron barrier": {"bar": "missed, with an error in a change of substrate of 0.63 eV, against a bar of 0.40 and 1.31 for predicting no change", "least_change_taken_as_resolved": "0.65 eV"}, "hole barrier": {"bar": "missed, with an error in a change of substrate of 0.80 eV, against a bar of 0.40 and 1.71 for predicting no change", "least_change_taken_as_resolved": "0.8 eV"}}, "failed": {"a barrier's change between two metals on one substrate": "an error of 0.44 eV, against a bar of 0.40 and 0.38 for predicting no change", "work of separation": "an error in a change of 1.04 J/m², against a bar of 0.45 and 0.54 for predicting no change"}}, "known_limit": "Against measurements of liquid metals on crystals with a gap, this method's works of separation did worse than predicting no change. They are those of ideal, clean faces, and can be many times the measured ones, above all on diamond, SiC and nitrides.", "warnings": ["Only those faces of Rb₂S₅ that have small cells were tried, so it may have one of lower energy.", "Nothing tests how far the two crystals would react in time, or whether this interface could be grown. Other faces, endings or oxygen contents can give very different values."], "caution": "Some of these results are doubtful; see the notes after them.", "substrate": {"formula": "Rb2S5", "space_group": "P2_12_12_1", "lattice_lengths_A": [6.56, 6.819, 17.492], "face": "(001)", "cells_in_the_ending": 1, "outer_planes_before_relaxing": "S, RbS₂ at 0.7 Å, S at 1.2 Å, RbS at 3.1 Å", "on_the_relaxed_bare_face": "each element's outermost atom lies at a depth of 0.0 Å for S and 0.5 Å for Rb", "hse06_gap_eV": 2.76, "r2scan_rvv10_gap_without_spin_orbit_coupling_eV": 1.99, "spin_orbit_coupling_included": true, "bare_ionisation_energy_eV": 5.16, "bare_electron_affinity_eV": 2.4}, "film": {"formula": "Ti", "space_group": "P6_3/mmc", "lattice_lengths_A": [2.93, 2.93, 4.638], "face": "(10-10)", "cells_in_the_ending": 1, "outer_planes_before_relaxing": "Ti, Ti at 0.8 Å, Ti at 2.5 Å", "note": "The lattice lengths are the unstrained crystal's, and the bare levels the strained film's.", "bare_work_function_eV": 3.97}, "fit": "10 cells of Ti(10-10) on 3 of Rb₂S₅(001), with [1-216] along [110], in 134.2 Å² and 226 atoms; the film is strained by +1.6% and −2.8% in the plane and +0.3% along its normal", "values": {"electron_barrier_eV": 1.19, "hole_barrier_eV": 1.57, "work_of_separation_J_per_m2": 4.49, "shortest_distance_across_A": 2.27, "interface_dipole_eV": 0.38}, "standard_errors": {}, "definitions": {"electron_barrier_eV": "The substrate's conduction edge less the Fermi level.", "hole_barrier_eV": "The Fermi level less the substrate's valence edge.", "work_of_separation_J_per_m2": "The energy to part the interface into two relaxed slabs, with the film still strained.", "shortest_distance_across_A": "The shortest distance between an atom of the substrate and one of the film.", "interface_dipole_eV": "How far joining raises the film's levels against the substrate's, from where a common vacuum level puts them."}, "search": ["the learned potential PET-MAD, with D3's dispersion, relaxed 32 placings, and has a work of separation of 4.67 J/m² for this one", "Rb₂S₅ ends, before relaxing and in one cell of its face, in S, RbS₂ at 0.7 Å, S at 1.2 Å, RbS at 3.1 Å", "Ti ends, before relaxing and in one cell of its face, in Ti, Ti at 0.8 Å, Ti at 2.5 Å"], "other_endings": [], "bonding": "shortest distance across 2.27 Å (Ti–S, the film's atom first); contacts within 1.17 times their covalent radii and 0.7 Å of both atoms' shortest: Ti–S 30.6 per nm² at 2.27–2.78 Å", "structure": {"cell_A": [[6.56, 6.819, 0.0], [-13.12, 6.819, 0.0], [0.0, 0.0, 50.4]], "symbols": "S Rb S S S S Rb Rb S S S S Rb S S Rb S S S S Rb Rb S S S S Rb S S Rb S S S S Rb Rb S S S S Rb S S Rb S S S S Rb Rb S S S S Rb S S Rb S S S S Rb Rb S S S S Rb S S Rb S S S S Rb Rb S S S S Rb S S Rb S S S S Rb Rb S S S S Rb S S Rb S S S S Rb Rb S S S S Rb S S Rb S S S S Rb Rb S S S S Rb S Ti Ti Ti Ti Ti Ti Ti Ti Ti Ti Ti Ti Ti Ti Ti Ti Ti Ti Ti Ti Ti Ti Ti Ti Ti Ti Ti Ti Ti Ti Ti Ti Ti Ti Ti Ti Ti Ti Ti Ti Ti Ti Ti Ti Ti Ti Ti Ti Ti Ti Ti Ti Ti Ti Ti Ti Ti Ti Ti Ti Ti Ti Ti Ti Ti Ti Ti Ti Ti Ti Ti Ti Ti Ti Ti Ti Ti Ti Ti Ti Ti Ti Ti Ti Ti Ti Ti Ti Ti Ti Ti Ti Ti Ti Ti Ti Ti Ti Ti Ti", "substrate_atoms": 126, "positions_from_the_learned_potential_A": [[-0.42, 9.48, 6.66], [-3.72, 11.87, 7.22], [-3.61, 8.46, 7.23], [-1.64, 8.01, 7.46], [-6.98, 4.34, 7.93], [-5.9, 10.82, 9.64], [-5.78, 7.39, 9.8], [-2.5, 9.66, 10.32], [-9.22, 6.25, 10.52], [-10.29, 5.95, 12.24], [-4.87, 9.09, 12.69], [-0.28, 8.52, 12.79], [-7.06, 5.13, 12.92], [-3.64, 7.61, 13.49], [-2.92, 11.02, 15.4], [-6.06, 8.54, 15.97], [-6.28, 11.93, 16.1], [-8.25, 5.68, 16.19], [-2.83, 9.36, 16.64], [-3.88, 9.68, 18.37], [-10.62, 6.27, 18.56], [-7.34, 3.96, 19.07], [-0.6, 7.37, 19.26], [-6.11, 7.69, 20.99], [-4.97, 11.37, 21.44], [-9.56, 5.11, 21.53], [-2.78, 8.51, 21.66], [-6.2, 12.85, 22.23], [-0.36, 9.44, 24.14], [-3.78, 11.92, 24.71], [-3.56, 8.52, 24.84], [-1.59, 7.96, 24.94], [-7.01, 4.28, 25.39], [-6.02, 10.84, 27.2], [-5.69, 7.44, 27.13], [-2.85, 9.86, 28.18], [-9.51, 6.55, 29.0], [-9.47, 6.48, 31.16], [-1.94, 10.05, 31.76], [0.93, 8.18, 31.11], [-6.79, 5.11, 29.76], [-1.55, 5.98, 32.13], [-6.98, 9.48, 6.66], [2.84, 5.05, 7.22], [-10.17, 8.46, 7.23], [-8.2, 8.01, 7.46], [-6.98, 11.16, 7.93], [0.66, 4.0, 9.64], [-12.34, 7.39, 9.8], [-9.06, 9.66, 10.32], [3.9, 6.25, 10.52], [2.83, 5.95, 12.24], [1.69, 2.27, 12.69], [-6.84, 8.52, 12.79], [-7.06, 11.95, 12.92], [-10.2, 7.61, 13.49], [3.64, 4.2, 15.4], [0.5, 1.72, 15.97], [0.28, 5.11, 16.1], [4.87, 5.68, 16.19], [-9.39, 9.36, 16.64], [2.68, 2.86, 18.37], [2.5, 6.27, 18.56], [-7.34, 10.78, 19.07], [-7.16, 7.37, 19.26], [0.45, 0.87, 20.99], [1.59, 4.55, 21.44], [3.56, 5.11, 21.53], [-9.34, 8.51, 21.66], [0.36, 6.03, 22.23], [-6.92, 9.44, 24.14], [2.78, 5.1, 24.71], [-10.12, 8.52, 24.84], [-8.15, 7.96, 24.94], [-7.01, 11.1, 25.39], [0.61, 3.91, 27.11], [-12.18, 7.45, 26.84], [-9.12, 10.04, 28.63], [3.63, 6.65, 29.03], [3.17, 5.68, 30.89], [-8.69, 9.93, 32.1], [-4.86, 10.6, 30.89], [-6.21, 13.12, 29.81], [-6.3, 7.92, 32.06], [-0.42, 2.66, 6.66], [-3.72, 5.05, 7.22], [2.95, 8.46, 7.23], [-1.64, 1.19, 7.46], [-0.42, 4.34, 7.93], [-5.9, 4.0, 9.64], [0.78, 7.39, 9.8], [-2.5, 2.84, 10.32], [-2.66, 6.25, 10.52], [-3.73, 5.95, 12.24], [1.69, 9.09, 12.69], [-0.28, 1.7, 12.79], [-0.5, 5.13, 12.92], [2.92, 7.61, 13.49], [-2.92, 4.2, 15.4], [0.5, 8.54, 15.97], [-6.28, 5.11, 16.1], [-1.69, 5.68, 16.19], [-2.83, 2.54, 16.64], [-3.88, 2.86, 18.37], [-4.06, 6.27, 18.56], [-0.78, 3.96, 19.07], [-0.6, 0.55, 19.26], [0.45, 7.69, 20.99], [-4.97, 4.55, 21.44], [-3.0, 5.11, 21.53], [-2.78, 1.69, 21.66], [-6.2, 6.03, 22.23], [-0.36, 2.62, 24.14], [-3.78, 5.1, 24.71], [3.0, 8.52, 24.84], [-1.59, 1.14, 24.94], [-0.45, 4.28, 25.39], [-5.93, 3.93, 27.1], [0.73, 7.48, 27.33], [-2.78, 3.08, 28.16], [-2.75, 6.47, 28.74], [-4.2, 7.13, 30.09], [-4.11, 4.01, 31.25], [1.44, 2.66, 31.34], [0.21, 5.18, 29.85], [-1.03, 0.57, 32.32], [4.14, 7.97, 43.74], [4.47, 5.24, 42.94], [5.46, 7.29, 41.32], [-7.33, 11.38, 40.52], [4.15, 7.96, 38.82], [4.48, 5.24, 37.99], [5.51, 7.32, 36.15], [-7.33, 11.3, 35.43], [3.96, 8.16, 33.95], [4.54, 5.36, 32.9], [-0.45, 5.24, 43.74], [-0.12, 2.52, 42.94], [0.87, 4.56, 41.32], [1.2, 1.83, 40.52], [-0.44, 5.24, 38.82], [-0.11, 2.51, 37.99], [0.92, 4.49, 36.31], [1.45, 1.83, 35.3], [-0.08, 5.34, 33.93], [-0.01, 2.49, 33.14], [1.52, 9.34, 43.74], [1.85, 6.61, 42.94], [2.84, 8.65, 41.32], [3.17, 5.92, 40.52], [1.53, 9.33, 38.82], [1.86, 6.6, 37.99], [2.89, 8.64, 36.36], [3.06, 5.89, 35.29], [-5.01, 2.74, 33.1], [1.98, 6.73, 32.69], [-3.07, 6.61, 43.74], [-2.74, 3.88, 42.94], [-1.76, 5.92, 41.32], [-1.43, 3.2, 40.52], [-3.07, 6.6, 38.82], [-2.74, 3.87, 37.99], [-1.59, 5.94, 36.31], [-1.43, 3.32, 35.46], [-2.92, 6.59, 34.0], [-2.54, 4.02, 32.97], [-1.1, 10.7, 43.74], [-0.77, 7.97, 42.94], [0.21, 10.01, 41.32], [0.54, 7.29, 40.52], [-1.1, 10.69, 38.82], [-0.77, 7.96, 37.99], [0.18, 10.02, 36.34], [0.63, 7.65, 35.09], [-0.96, 10.63, 33.9], [-0.78, 8.11, 32.66], [-5.7, 7.97, 43.74], [-5.37, 5.24, 42.94], [-4.38, 7.29, 41.32], [-4.05, 4.56, 40.52], [-5.69, 7.96, 38.82], [-5.36, 5.24, 37.99], [-4.28, 7.17, 36.48], [-4.13, 4.42, 35.23], [-5.22, 8.07, 34.19], [-4.99, 5.8, 32.57], [-3.73, 12.06, 43.74], [-3.4, 9.34, 42.94], [-2.41, 11.38, 41.32], [-2.08, 8.65, 40.52], [-3.72, 12.06, 38.82], [-3.39, 9.33, 37.99], [-2.27, 11.32, 36.31], [-2.19, 8.67, 35.45], [-3.7, 11.68, 32.81], [-3.83, 8.61, 31.93], [-8.32, 9.34, 43.74], [-7.99, 6.61, 42.94], [-7.0, 8.65, 41.32], [-6.67, 5.92, 40.52], [-8.31, 9.33, 38.82], [-7.98, 6.6, 37.99], [-6.91, 8.61, 36.42], [-6.55, 5.98, 35.36], [-8.05, 8.8, 34.06], [-7.81, 6.33, 32.91], [-6.35, 13.43, 43.74], [-6.02, 10.7, 42.94], [-5.04, 12.74, 41.32], [-4.71, 10.01, 40.52], [-6.35, 13.42, 38.82], [-6.02, 10.69, 37.99], [-5.09, 12.77, 36.4], [-4.62, 10.4, 35.25], [-6.0, 13.19, 33.89], [-6.27, 10.39, 32.71], [2.18, 3.88, 43.74], [-10.61, 7.97, 42.94], [-9.63, 10.01, 41.32], [-9.3, 7.29, 40.52], [2.18, 3.87, 38.82], [-10.61, 7.96, 37.99], [-9.51, 9.96, 36.23], [-9.43, 6.76, 35.08], [2.35, 3.87, 33.43], [-10.37, 7.96, 32.72]], "relaxed_positions_A": [[-0.42, 9.48, 6.66], [-3.72, 11.87, 7.22], [-3.61, 8.46, 7.23], [-1.64, 8.01, 7.46], [-6.98, 4.34, 7.93], [-5.9, 10.82, 9.64], [-5.78, 7.39, 9.8], [-2.5, 9.66, 10.32], [-9.22, 6.25, 10.52], [-10.29, 5.95, 12.24], [-4.87, 9.09, 12.69], [-0.28, 8.52, 12.79], [-7.06, 5.13, 12.92], [-3.64, 7.61, 13.49], [-2.92, 11.02, 15.4], [-6.06, 8.54, 15.97], [-6.28, 11.93, 16.1], [-8.25, 5.68, 16.19], [-2.83, 9.36, 16.64], [-3.88, 9.68, 18.37], [-10.62, 6.27, 18.56], [-7.34, 3.96, 19.07], [-0.6, 7.37, 19.26], [-6.11, 7.69, 20.99], [-4.97, 11.37, 21.44], [-9.56, 5.11, 21.53], [-2.78, 8.51, 21.66], [-6.2, 12.85, 22.23], [-0.36, 9.44, 24.14], [-3.78, 11.92, 24.71], [-3.56, 8.52, 24.84], [-1.59, 7.96, 24.94], [-7.01, 4.28, 25.39], [-6.15, 10.75, 27.22], [-5.93, 7.4, 27.23], [-2.9, 9.92, 27.95], [-9.36, 6.44, 27.95], [-9.45, 6.36, 31.47], [-1.83, 9.94, 31.89], [0.95, 8.09, 31.12], [-7.08, 5.17, 29.74], [-1.69, 5.94, 32.19], [-6.98, 9.48, 6.66], [2.84, 5.05, 7.22], [-10.17, 8.46, 7.23], [-8.2, 8.01, 7.46], [-6.98, 11.16, 7.93], [0.66, 4.0, 9.64], [-12.34, 7.39, 9.8], [-9.06, 9.66, 10.32], [3.9, 6.25, 10.52], [2.83, 5.95, 12.24], [1.69, 2.27, 12.69], [-6.84, 8.52, 12.79], [-7.06, 11.95, 12.92], [-10.2, 7.61, 13.49], [3.64, 4.2, 15.4], [0.5, 1.72, 15.97], [0.28, 5.11, 16.1], [4.87, 5.68, 16.19], [-9.39, 9.36, 16.64], [2.68, 2.86, 18.37], [2.5, 6.27, 18.56], [-7.34, 10.78, 19.07], [-7.16, 7.37, 19.26], [0.45, 0.87, 20.99], [1.59, 4.55, 21.44], [3.56, 5.11, 21.53], [-9.34, 8.51, 21.66], [0.36, 6.03, 22.23], [-6.92, 9.44, 24.14], [2.78, 5.1, 24.71], [-10.12, 8.52, 24.84], [-8.15, 7.96, 24.94], [-7.01, 11.1, 25.39], [0.55, 3.87, 27.12], [-12.2, 7.29, 26.7], [-9.2, 9.79, 28.48], [3.7, 6.72, 28.96], [3.14, 5.71, 30.76], [-8.52, 10.1, 31.9], [-4.69, 10.58, 30.95], [-5.74, 13.24, 29.79], [-6.37, 7.92, 32.09], [-0.42, 2.66, 6.66], [-3.72, 5.05, 7.22], [2.95, 8.46, 7.23], [-1.64, 1.19, 7.46], [-0.42, 4.34, 7.93], [-5.9, 4.0, 9.64], [0.78, 7.39, 9.8], [-2.5, 2.84, 10.32], [-2.66, 6.25, 10.52], [-3.73, 5.95, 12.24], [1.69, 9.09, 12.69], [-0.28, 1.7, 12.79], [-0.5, 5.13, 12.92], [2.92, 7.61, 13.49], [-2.92, 4.2, 15.4], [0.5, 8.54, 15.97], [-6.28, 5.11, 16.1], [-1.69, 5.68, 16.19], [-2.83, 2.54, 16.64], [-3.88, 2.86, 18.37], [-4.06, 6.27, 18.56], [-0.78, 3.96, 19.07], [-0.6, 0.55, 19.26], [0.45, 7.69, 20.99], [-4.97, 4.55, 21.44], [-3.0, 5.11, 21.53], [-2.78, 1.69, 21.66], [-6.2, 6.03, 22.23], [-0.36, 2.62, 24.14], [-3.78, 5.1, 24.71], [3.0, 8.52, 24.84], [-1.59, 1.14, 24.94], [-0.45, 4.28, 25.39], [-5.9, 3.92, 27.08], [0.76, 7.46, 27.42], [-2.77, 3.09, 28.13], [-2.79, 6.51, 28.82], [-4.28, 7.04, 30.19], [-4.19, 3.93, 31.26], [1.65, 2.52, 31.43], [0.14, 5.01, 29.97], [-1.01, 0.65, 32.17], [4.28, 7.91, 43.81], [4.61, 5.19, 43.01], [5.6, 7.23, 41.4], [-7.19, 11.32, 40.59], [4.29, 7.91, 38.89], [4.62, 5.18, 38.06], [5.57, 7.23, 36.25], [-7.17, 11.24, 35.42], [4.03, 8.07, 33.95], [4.56, 5.45, 32.72], [-0.31, 5.19, 43.81], [0.02, 2.46, 43.01], [1.01, 4.5, 41.4], [1.34, 1.77, 40.59], [-0.3, 5.18, 38.89], [0.03, 2.45, 38.06], [0.98, 4.57, 36.34], [1.39, 1.91, 35.45], [-0.15, 5.22, 33.96], [0.05, 2.51, 33.14], [1.66, 9.28, 43.81], [1.99, 6.55, 43.01], [2.98, 8.59, 41.4], [3.31, 5.86, 40.59], [1.67, 9.27, 38.89], [1.99, 6.54, 38.06], [2.97, 8.55, 36.39], [3.25, 5.83, 35.35], [-4.97, 2.64, 33.15], [1.99, 6.65, 32.72], [-2.93, 6.55, 43.81], [-2.6, 3.82, 43.01], [-1.62, 5.86, 41.4], [-1.29, 3.14, 40.59], [-2.93, 6.54, 38.89], [-2.6, 3.81, 38.06], [-1.57, 5.9, 36.37], [-1.32, 3.2, 35.52], [-2.98, 6.57, 34.14], [-2.59, 3.91, 33.01], [-0.96, 10.64, 43.81], [-0.63, 7.91, 43.01], [0.35, 9.96, 41.4], [0.68, 7.23, 40.59], [-0.96, 10.63, 38.89], [-0.63, 7.91, 38.06], [0.26, 9.95, 36.38], [0.72, 7.48, 35.15], [-0.86, 10.63, 33.96], [-0.72, 7.97, 32.73], [-5.56, 7.91, 43.81], [-5.23, 5.19, 43.01], [-4.24, 7.23, 41.4], [-3.91, 4.5, 40.59], [-5.55, 7.91, 38.89], [-5.22, 5.18, 38.06], [-4.2, 7.2, 36.52], [-4.02, 4.35, 35.37], [-5.29, 8.01, 34.2], [-4.99, 5.8, 32.51], [-3.59, 12.0, 43.81], [-3.26, 9.28, 43.01], [-2.27, 11.32, 41.4], [-1.94, 8.59, 40.59], [-3.58, 12.0, 38.89], [-3.25, 9.27, 38.06], [-2.22, 11.34, 36.3], [-2.08, 8.64, 35.51], [-3.64, 11.55, 33.11], [-3.76, 8.59, 31.96], [-8.18, 9.28, 43.81], [-7.85, 6.55, 43.01], [-6.86, 8.59, 41.4], [-6.54, 5.86, 40.59], [-8.18, 9.27, 38.89], [-7.85, 6.54, 38.06], [-6.88, 8.53, 36.4], [-6.37, 5.86, 35.48], [-8.13, 8.99, 33.96], [-7.84, 6.35, 33.18], [-6.21, 13.37, 43.81], [-5.88, 10.64, 43.01], [-4.9, 12.68, 41.4], [-4.57, 9.96, 40.59], [-6.21, 13.36, 38.89], [-5.88, 10.63, 38.06], [-4.97, 12.74, 36.35], [-4.54, 10.09, 35.52], [-6.11, 13.24, 33.91], [-6.21, 10.39, 32.62], [2.32, 3.82, 43.81], [-10.47, 7.91, 43.01], [-9.49, 9.96, 41.4], [-9.16, 7.23, 40.59], [2.32, 3.81, 38.89], [-10.47, 7.91, 38.06], [-9.44, 9.92, 36.33], [-9.26, 7.06, 35.46], [2.5, 3.77, 33.43], [-10.49, 7.74, 33.02]], "largest_force_eV_per_A": 0.057}, "notes_on_the_results": {"warnings": ["The joined cell has rearranged, moving an atom of S in Rb₂S₅ by 4.0 Å and an atom of Ti in Ti by 1.3 Å, and another search could end elsewhere.", "The crystals have begun to react or mix, and the values include that. These atoms have lost at least half of their shortest bonds to their own crystal, and are bonded to the other: 12 S of Rb₂S₅ (from S to Ti)."]}, "run_times": ["structure search with the learned potential PET-MAD and D3 (226 atoms): 569 s on 16 vCPUs (Intel Xeon).", "r²SCAN+rVV10 potentials and edges of a bulk crystal in our DFT code (28 atoms): 16 s on 16 vCPUs (AMD EPYC).", "HSE06 band edges of a bulk crystal in our DFT code (28 atoms): 35 s on 60 vCPUs (Intel Xeon).", "r²SCAN+rVV10 relaxation of a slab in our DFT code, 3 runs (100 to 226 atoms): 92 to 1,391 s each on 16 vCPUs (AMD EPYC).", "r²SCAN+rVV10 single point of a slab in our DFT code (226 atoms): 278 s on 60 vCPUs (AMD EPYC).", "r²SCAN+rVV10 single point of a slab in our DFT code, 2 runs (100 to 126 atoms): 86 to 133 s each on 16 vCPUs (AMD EPYC)."]}